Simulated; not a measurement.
{"property": "nucleation of a metal on a surface: a small cluster, flat against heaped", "metal": "Nb", "atoms": 5, "substrate": "α-cristobalite SiO₂(101) with 2.4 OSiMe₃ and 2.4 OH per nm²", "series": ["Nb clusters on α-cristobalite SiO₂(101) with 2.4 OSiMe₃ and 2.4 OH per nm², by the number of atoms", "Clusters of 5 atoms on α-cristobalite SiO₂(101) with 2.4 OSiMe₃ and 2.4 OH per nm², by the metal", "Clusters of 5 Nb atoms, by the substrate"], "slab": "The slab was cut from the bulk crystal, with two sheets of tetrahedra. Its lowest layers are held at the bulk's places, and their cut bonds are capped with H. Its top was annealed with the learned potential PET-MAD-S 1.6, and r²SCAN+rVV10 then chose among several forms. SiMe₃ took the place of H in half of the silanols. Its cell has 160 atoms. The groups are crowded, and this is one of several ways to place them.", "method": "Plane-wave PAW DFT, with a dipole correction, a 2×2 k-mesh and 0.03 eV of Gaussian smearing, from which the energies are extrapolated to none. r²SCAN+rVV10 (cutoff 570 eV) chose the structures. PBEsol (510 eV) and rev-vdW-DF2 (510 eV) relaxed those again wherever they give a value, with no wider search. All are on r²SCAN+rVV10's lattice. In the DFT code each final energy had a search for lower electronic states with collinear spins, which doesn't try every magnetic order. There is no spin–orbit, zero-point or thermal term, and no vibrations were calculated. The free atom is in each method's lowest state, which needn't be the real atom's.", "search": "The learned potentials PET-MAD-S v1.6.0 and PET-OMat-S v1.0.0 (with D3) and a third one relaxed 630 random, grown and altered starts, some of them as deep as the lone adatom, and any that split or came within 4.3 Å of its periodic image was dropped. r²SCAN+rVV10 at 450 eV on a 1×1 k-mesh shifted off Γ began to relax 47 of their low structures, and went on with 15, of which 7 had the full settings. A potential also chose some of the relaxations' steps, but every structure here ends on DFT's own forces (at most 0.06 eV/Å, or 0.08 in the other relaxed methods).", "definitions": "A cluster is heaped if an atom sits on top of others, or stands over 1.2 Å above one and clearly further from the slab, so an upright one counts. Any other is called flat, and can be tilted, puckered or even three-dimensional. Either may be a saddle. One under which a bond of the slab has parted counts apart, as reacted. Reactions, alloying and defects weren't searched for. But for their difference, the energies are of the lower of flat and heaped, and a positive binding is a gain.", "known_errors": "This method missed our own marks against measurements. In r²SCAN+rVV10, dimers' binding on metals had a median error of 47% (0.09 eV; always guessing the measured median gives 34%), too strong in 6 of 14, with the right sign in 10 of 11 changes over 0.1 eV. Lone atoms' binding, nearly all on metals, had a median error of 26% (0.53 eV; always guessing the measured median gives 15%), too strong in 21 of 26, with the right sign in 48 of 62 changes over 0.1 eV. Whether the flat cluster of six is the lower gave the observed wetting in 50 of 59 pairs, and wrongly said 'wets' in 9 and 'does not wet' in 0, while guessing that metals alone are wetted gets 50. No nitride, silica or passivated face was among these. A search of twice the effort from another seed, on 25 random pairs of this sort, ended over 0.1 eV lower for 8 of 129 structures and as much higher for 1 (by at most 1.2 eV, or 11% of that one's binding against free atoms). It found 6 forms that the first hadn't, and missed 3. With a denser mesh (and a metal one layer thicker) or a wider sheet, the binding per atom of 12 clusters of four against free atoms moved by at most 0.09 eV (2%). Heaped less flat moved by at most 0.11 eV (10% of its mean size), but for one case whose new search missed the lowest heap, by 2.0 eV.", "doubts": ["Some of these results are doubtful; see the notes after them."], "note": "Its flat form's atoms differ in height by 1.0 Å, so that form isn't a level layer.", "energies_eV": {"heaped less flat, for the whole cluster (positive if flat is lower)": {"r²SCAN+rVV10": -1.97, "PBEsol": -1.9, "rev-vdW-DF2": -2.12}, "binding per atom, against lone adatoms": {"r²SCAN+rVV10": 2.83, "PBEsol": 3.86, "rev-vdW-DF2": 3.51}, "binding of the last atom, against a lone adatom": {"r²SCAN+rVV10": 4.04, "PBEsol": 5.24}, "energy per atom over the bulk metal": {"r²SCAN+rVV10": 2.91, "PBEsol": 2.91, "rev-vdW-DF2": 2.83}, "binding per atom, against free atoms": {"r²SCAN+rVV10": 3.85, "PBEsol": 4.8, "rev-vdW-DF2": 4.51}, "binding against two clusters, of 3 and 2 atoms": {"r²SCAN+rVV10": 4.91, "rev-vdW-DF2": 4.99}}, "agreement_on_the_sign": {"heaped less flat, for the whole cluster (positive if flat is lower)": "all 3 methods agree", "binding per atom, against lone adatoms": "all 3 methods agree"}, "reacted_over_the_lowest_intact_in_r²SCAN+rVV10_eV": -3.35, "structures_in_r²SCAN+rVV10": {"surface_cell_ang": [[12.86, 0.0], [-2.05, 12.69]], "flat": {"shape": "three-dimensional", "raised_atoms": 0, "distances_between_neighbours_ang": [2.32, 2.41, 2.44, 2.49, 2.59, 2.74, 2.76], "each_atom's_nearest_in_the_slab_ang": ["H 2.29, H 2.55, O 2.61, C 2.81", "O 2.29, H 2.32, H 2.35", "H 2.29, O 2.77, C 2.80", "H 2.12, O 2.24, O 2.48", "O 2.18"], "heights_over_the_clean_slab's_highest_atom_but_H_ang": [-2.19, -1.85, -2.02, -2.87, -2.32], "largest_move_of_a_slab_atom_but_H_ang": 1.95, "bader_charge_e": 1.82, "atoms'_Hirshfeld_moments_muB": [0.4, -0.4, -0.4, 0.5, 0.8], "moment_of_the_cell_muB": 1.0, "highest_filled_and_lowest_empty_level_on_the_mesh_from_the_vacuum_eV": [-2.22, -1.64], "binding_within_the_cluster_lifted_off_and_frozen_eV": 14.46, "binding_of_that_frozen_cluster_to_the_slab_eV": 2.83, "distance_to_its_periodic_image_ang": 8.8, "atoms_from_its_middle_ang": ["Nb 0.31 -1.73 0.06", "Nb 0.64 0.96 0.40", "Nb -1.72 -0.44 0.23", "Nb 2.39 -0.64 -0.62", "Nb -1.63 1.85 -0.07"], "nearest_slab_atoms_ang": ["H 2.97 -0.60 1.42", "O 0.03 2.19 -1.43", "O 1.72 -0.90 -2.75", "H -0.39 -2.85 1.92", "H -3.01 -0.51 2.12", "H 1.85 1.63 2.27", "H 1.85 2.90 0.97", "O 4.31 -2.14 -1.08", "O -2.40 2.13 -2.47", "H 1.03 -3.81 1.36", "O 0.48 -3.25 -2.06", "Si 0.75 0.61 -2.24", "H 3.95 -2.79 -0.45", "C 2.45 2.41 1.75", "C 4.01 -0.16 1.48", "H -2.78 -2.28 1.95", "O -3.05 -0.44 -2.20", "C -3.53 -1.50 2.09", "C 0.05 -3.87 1.86", "H 4.74 -0.75 0.93", "H 0.25 3.02 -1.88", "O -3.09 4.13 -1.09", "Si 1.47 -2.45 -3.11", "O 4.38 1.92 -0.45", "Si -2.16 0.62 -3.07", "O -4.55 -1.88 -0.64", "Si 4.08 1.69 1.15", "H -4.81 0.87 0.72"]}, "heaped": {"shape": "three-dimensional", "raised_atoms": 2, "distances_between_neighbours_ang": [2.39, 2.42, 2.49, 2.52, 2.57, 2.58, 2.81, 2.89, 2.95], "each_atom's_nearest_in_the_slab_ang": ["O 2.39, O 2.50, Si 2.63, H 2.73", "H 2.94, H 3.06, H 3.14", "H 2.22, O 2.23, H 2.25", "H 2.47", "H 2.16, O 2.39, C 2.58"], "heights_over_the_clean_slab's_highest_atom_but_H_ang": [-2.62, 0.0, -2.13, -0.88, -1.8], "largest_move_of_a_slab_atom_but_H_ang": 1.25, "bader_charge_e": 1.52, "atoms'_Hirshfeld_moments_muB": [0.2, -0.1, 0.3, 0.0, 0.3], "moment_of_the_cell_muB": 1.0, "highest_filled_and_lowest_empty_level_on_the_mesh_from_the_vacuum_eV": [-2.82, -1.99], "binding_within_the_cluster_lifted_off_and_frozen_eV": 16.6, "binding_of_that_frozen_cluster_to_the_slab_eV": 2.66, "distance_to_its_periodic_image_ang": 9.4, "atoms_from_its_middle_ang": ["Nb -0.11 -1.22 -1.13", "Nb -0.43 0.10 1.49", "Nb -1.86 0.35 -0.65", "Nb 1.69 -0.66 0.61", "Nb 0.71 1.43 -0.32"], "nearest_slab_atoms_ang": ["H 1.21 2.68 1.38", "H -3.25 -1.27 -0.02", "O -1.00 1.99 -1.89", "H -3.34 0.23 1.05", "O 0.48 -0.83 -3.42", "H 2.56 -1.63 -1.49", "O -0.54 -3.07 -2.76", "H 1.09 3.93 0.06", "C 1.75 3.50 0.83", "Si -0.45 0.61 -3.00", "C -3.86 -0.70 0.72", "O 3.23 2.14 -1.18", "H -1.44 2.79 -2.21", "Si 0.36 -2.33 -3.94", "H 3.70 1.29 1.93", "H -1.44 -2.87 1.26", "H 1.11 -3.87 0.23", "H -4.79 1.66 -1.05", "Si 3.46 3.06 0.21", "O -4.16 -0.07 -2.91", "H 4.97 -0.74 0.84", "O 3.33 -2.16 -1.84", "O -1.78 0.43 -4.03"]}, "reacted": {"shape": "three-dimensional", "distances_between_neighbours_ang": [2.42, 2.5, 2.5, 2.52, 2.52, 2.62, 2.67, 2.95, 3.05], "each_atom's_nearest_in_the_slab_ang": ["C 2.46, O 2.52, H 2.70", "H 1.95, H 1.98", "H 1.92, O 2.43, O 2.54", "H 2.06", "H 1.94, O 2.01"], "heights_over_the_clean_slab's_highest_atom_but_H_ang": [-1.48, -0.21, -2.38, -0.33, -1.72], "slab_bonds_parted": {"C–H": 1, "H–O": 1}, "largest_move_of_a_slab_atom_but_H_ang": 1.61, "bader_charge_e": 2.77, "atoms'_Hirshfeld_moments_muB": [-0.1, 0.1, 0.0, 0.4, 0.4], "moment_of_the_cell_muB": 1.0, "highest_filled_and_lowest_empty_level_on_the_mesh_from_the_vacuum_eV": [-2.93, -2.36], "distance_to_its_periodic_image_ang": 9.4, "atoms_from_its_middle_ang": ["Nb 1.37 0.68 -0.25", "Nb -1.20 -0.03 1.01", "Nb -0.44 -1.06 -1.15", "Nb 0.96 -1.50 0.90", "Nb -0.70 1.91 -0.50"], "nearest_slab_atoms_ang": ["H -1.01 -1.92 0.47", "H -1.33 1.89 1.33", "O -1.18 1.82 -2.45", "C 1.15 3.01 0.49", "H 0.55 3.85 0.09", "O -0.09 -0.42 -3.47", "O 3.02 2.19 -1.42", "H -3.47 -0.46 0.01", "O -0.93 -2.77 -2.97", "H 2.43 -1.51 -1.41", "H 0.43 -4.11 0.19", "H -3.97 0.67 1.30", "H 1.10 3.09 1.58", "Si 2.86 3.31 -0.12", "H -1.73 4.27 1.13", "C -4.26 -0.24 0.76", "Si -0.05 -1.94 -4.09", "H -4.32 -1.07 1.46", "Si -0.86 1.02 -3.77", "H 3.84 1.92 1.68", "O 3.14 -1.50 -2.13", "H 4.59 -0.11 0.45"]}}, "lone_adatom": {"binding_against_the_free_atom_eV": {"r²SCAN+rVV10": 1.02, "PBEsol": 0.94, "rev-vdW-DF2": 1.0}, "in_r²SCAN+rVV10": {"each_atom's_nearest_in_the_slab_ang": ["O 2.30"], "heights_over_the_clean_slab's_highest_atom_but_H_ang": [-1.72], "largest_move_of_a_slab_atom_but_H_ang": 0.22, "bader_charge_e": 0.21, "atoms'_Hirshfeld_moments_muB": [4.3], "moment_of_the_cell_muB": 5.0, "highest_filled_and_lowest_empty_level_on_the_mesh_from_the_vacuum_eV": [-3.05, -1.76]}}, "free_atom's_unpaired_electrons": {"r²SCAN+rVV10": 5.0, "PBEsol": 5.0, "rev-vdW-DF2": 5.0, "HSE06+D3(BJ)": 5.0}, "bulk_metal_cohesive_energy_eV": {"r²SCAN+rVV10": 6.76, "PBEsol": 7.7, "rev-vdW-DF2": 7.34}, "clean_slab_in_r²SCAN+rVV10": {"band_edges_from_the_vacuum_on_a_2x2_mesh_through_Gamma_eV": [-6.86, -0.93]}, "other_runs": "Those of the lone adatom, the clean slab and the other references are in this pair's record of two atoms, and each smaller cluster's in its own.", "notes_on_the_results": {"doubts": ["The lone adatom lies 1.7 Å below the slab's highest atom but H, and so in the surface or a hollow of it.", "Under the flat cluster of 4, a slab atom over 4.5 Å away moved by 1.7 Å, so its energy may include a change of the surface itself.", "An atom of the flat cluster of 4 lies 2.8 Å below the slab's highest atom but H, and so in the surface or a hollow of it.", "Under the heaped cluster of 4, a slab atom over 4.5 Å away moved by 0.9 Å, so its energy may include a change of the surface itself.", "An atom of the heaped cluster of 4 lies 2.6 Å below the slab's highest atom but H, and so in the surface or a hollow of it.", "Under the flat cluster, a slab atom over 4.5 Å away moved by 2.0 Å, so its energy may include a change of the surface itself.", "An atom of the flat cluster lies 2.9 Å below the slab's highest atom but H, and so in the surface or a hollow of it.", "Under the heaped cluster, a slab atom over 4.5 Å away moved by 0.9 Å, so its energy may include a change of the surface itself.", "An atom of the heaped cluster lies 2.6 Å below the slab's highest atom but H, and so in the surface or a hollow of it.", "The flat cluster lies down in the surface or beneath it, and the heaped one higher, so heaped less flat compares two places, and isn't a preference of shape.", "With 1, 2, 3, 4 and 5 Nb a reacted structure lies lower in r²SCAN+rVV10, so the intact ones that the energies use are only metastable.", "The program questioned the state or energy of the flat cluster in r²SCAN+rVV10 (unconfirmed_state), the free atom in PBEsol (fractionally_occupied_shell) and the free atom in rev-vdW-DF2 (fractionally_occupied_shell)."]}, "run_times": ["relaxations with a learned potential, and not DFT, 5 runs (165 atoms): 1 to 53 s each on one shared H100.", "search for a cluster's structures on the learned potential PET-MAD-S v1.6.0 (165 atoms): 3,432 s on 8 vCPUs (AMD EPYC).", "search for a cluster's structures on the learned potential PET-OMat-S v1.0.0 (165 atoms): 2,546 s on 8 vCPUs (AMD EPYC).", "r²SCAN+rVV10 points of a first look at a cluster, in the DFT code, 11 runs (165 atoms): 18 to 32 s each on one H100.", "r²SCAN+rVV10 points of a first look at a cluster (first steps chosen on PET-MAD-S v1.6.0, corrected to them), in the DFT code, 15 runs (165 atoms): 28 to 61 s each on one H100.", "r²SCAN+rVV10 points of a first look at a cluster (first steps chosen on PET-OMat-S v1.0.0, corrected to them), in the DFT code, 20 runs (165 atoms): 25 to 61 s each on one H100.", "r²SCAN+rVV10 points that relax a cluster (first steps chosen on PET-MAD-S v1.6.0, corrected to them), in the DFT code, 4 runs (165 atoms): 46 to 66 s each on one H100.", "r²SCAN+rVV10 points that relax a cluster, in the DFT code, 7 runs (165 atoms): 23 to 65 s each on one H100.", "r²SCAN+rVV10 points that relax a cluster, with the search for lower states, in the DFT code, 3 runs (165 atoms): 52 to 83 s each on one H100.", "r²SCAN+rVV10 points that relax a cluster, with the search for lower states (first steps chosen on PET-MAD-S v1.6.0, corrected to them), in the DFT code, 2 runs (165 atoms): 63 to 77 s each on one H100.", "search for a cluster's structures at the lone adatom's depth, on the learned potential PET-MAD-S v1.6.0, 3 runs (165 atoms): 675 to 885 s each on 16 vCPUs (AMD EPYC).", "search for a cluster's structures at the lone adatom's depth, on the learned potential PET-OMat-S v1.0.0, 3 runs (165 atoms): 468 to 954 s each on 16 vCPUs (AMD EPYC, Intel Xeon).", "r²SCAN+rVV10 points that relax a cluster (first steps chosen on PET-OMat-S v1.0.0, corrected to them), in the DFT code, 4 runs (165 atoms): 37 to 75 s each on one H100.", "r²SCAN+rVV10 points that relax a cluster, with the search for lower states (first steps chosen on PET-OMat-S v1.0.0, corrected to them), in the DFT code, 2 runs (165 atoms): 53 to 70 s each on one H100.", "PBEsol points that relax a cluster, with the search for lower states (first steps chosen on PET-MAD-S v1.6.0, corrected to them), in the DFT code (165 atoms): 82 s on one H100.", "rev-vdW-DF2 points that relax a cluster, with the search for lower states (first steps chosen on PET-MAD-S v1.6.0, corrected to them), in the DFT code (165 atoms): 132 s on one H100.", "r²SCAN+rVV10 single points of a cluster lifted off its slab, with the search for lower states, in the DFT code, 2 runs (5 atoms): 14 to 21 s each on one H100.", "PBEsol points that relax a cluster, with the search for lower states (first steps chosen on PET-OMat-S v1.0.0, corrected to them), in the DFT code (165 atoms): 45 s on one H100.", "rev-vdW-DF2 points that relax a cluster, with the search for lower states (first steps chosen on PET-OMat-S v1.0.0, corrected to them), in the DFT code (165 atoms): 41 s on one H100."]}